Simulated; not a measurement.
{"property": "nucleation of a metal on a surface: a small cluster, flat against heaped", "metal": "Ir", "atoms": 5, "substrate": "Ag(111)", "series": ["Ir clusters on Ag(111), by the number of atoms", "Clusters of 5 atoms on Ag(111), by the metal", "Clusters of 5 Ir atoms, by the substrate"], "slab": "The slab was cut from the bulk crystal, and its lowest 32 atoms are held. Its cell has 64 atoms.", "method": "Plane-wave PAW DFT, with a dipole correction, a 3×3 k-mesh and 0.15 eV of Gaussian smearing, from which the energies are extrapolated to none. r²SCAN+rVV10 (cutoff 570 eV) chose the structures. RPBE (420 eV) and PBEsol (420 eV) relaxed those again wherever they give a value, with no wider search. Each of these has its own lattice constant. In the DFT code each final energy had a search for lower electronic states with collinear spins, which doesn't try every magnetic order. There is no spin–orbit, zero-point or thermal term, and no vibrations were calculated. The free atom is in each method's lowest state, which needn't be the real atom's.", "search": "The learned potentials PET-MAD-S v1.6.0 and PET-OMat-S v1.0.0 (with D3) relaxed 200 random, grown and altered starts, and any that split or came within 4.3 Å of its periodic image was dropped. r²SCAN+rVV10 at 450 eV on a 2×2 k-mesh shifted off Γ began to relax 17 of their low structures, and went on with 8, of which 3 had the full settings. A potential also chose some of the relaxations' steps, but every structure here ends on DFT's own forces (at most 0.06 eV/Å, or 0.08 in the other relaxed methods).", "definitions": "A cluster is heaped if an atom sits on top of others, or stands over 1.2 Å above one and clearly further from the slab, so an upright one counts. Any other is called flat, and can be tilted, puckered or even three-dimensional. Either may be a saddle. One under which a bond of the slab has parted counts apart, as reacted. Reactions, alloying and defects weren't searched for. But for their difference, the energies are of the lower of flat and heaped, and a positive binding is a gain.", "known_errors": "This method missed our own marks against measurements. In r²SCAN+rVV10, dimers' binding on metals had a median error of 47% (0.09 eV; always guessing the measured median gives 34%), too strong in 6 of 14, with the right sign in 10 of 11 changes over 0.1 eV. Lone atoms' binding, nearly all on metals, had a median error of 26% (0.53 eV; always guessing the measured median gives 15%), too strong in 21 of 26, with the right sign in 48 of 62 changes over 0.1 eV. Whether the flat cluster of six is the lower gave the observed wetting in 50 of 59 pairs, and wrongly said 'wets' in 9 and 'does not wet' in 0, while guessing that metals alone are wetted gets 50. No nitride, silica or passivated face was among these. A search of twice the effort from another seed, on 25 random pairs of this sort, ended over 0.1 eV lower for 8 of 129 structures and as much higher for 1 (by at most 1.2 eV, or 11% of that one's binding against free atoms). It found 6 forms that the first hadn't, and missed 3. With a denser mesh (and a metal one layer thicker) or a wider sheet, the binding per atom of 12 clusters of four against free atoms moved by at most 0.09 eV (2%). Heaped less flat moved by at most 0.11 eV (10% of its mean size), but for one case whose new search missed the lowest heap, by 2.0 eV.", "doubts": ["Some of these results are doubtful; see the notes after them."], "energies_eV": {"heaped less flat, for the whole cluster (positive if flat is lower)": {"r²SCAN+rVV10": 0.52, "RPBE": 0.28, "PBEsol": 0.31}, "binding per atom, against lone adatoms": {"r²SCAN+rVV10": 1.98, "RPBE": 1.88, "PBEsol": 2.1}, "binding of the last atom, against a lone adatom": {"r²SCAN+rVV10": 2.41, "RPBE": 2.32, "PBEsol": 2.65}, "energy per atom over the bulk metal": {"r²SCAN+rVV10": 2.31, "RPBE": 2.05, "PBEsol": 2.41}, "binding per atom, against free atoms": {"r²SCAN+rVV10": 5.26, "RPBE": 4.47, "PBEsol": 5.97}, "binding against two clusters, of 3 and 2 atoms": {"r²SCAN+rVV10": 3.43, "RPBE": 3.16, "PBEsol": 3.62}}, "agreement_on_the_sign": {"heaped less flat, for the whole cluster (positive if flat is lower)": "all 3 methods agree", "binding per atom, against lone adatoms": "all 3 methods agree"}, "reacted_over_the_lowest_intact_in_r²SCAN+rVV10_eV": -0.96, "structures_in_r²SCAN+rVV10": {"surface_cell_ang": [[11.53, 0.0], [5.77, 9.99]], "flat": {"shape": "planar", "raised_atoms": 0, "distances_between_neighbours_ang": [2.38, 2.39, 2.41, 2.46, 2.46, 2.49], "each_atom's_nearest_in_the_slab_ang": ["Ag 2.64, Ag 2.85", "Ag 2.69, Ag 2.75, Ag 2.91", "Ag 2.70, Ag 2.75, Ag 2.91", "Ag 2.70, Ag 2.78, Ag 2.95", "Ag 2.70, Ag 2.78, Ag 2.92"], "heights_over_the_clean_slab's_highest_atom_but_H_ang": [2.16, 2.12, 2.11, 2.15, 2.14], "largest_move_of_a_slab_atom_but_H_ang": 0.32, "bader_charge_e": -0.69, "atoms'_Hirshfeld_moments_muB": [1.0, 0.9, 0.9, 0.9, 0.9], "moment_of_the_cell_muB": 4.7, "work_function_eV": 4.96, "binding_within_the_cluster_lifted_off_and_frozen_eV": 17.5, "binding_of_that_frozen_cluster_to_the_slab_eV": 8.82, "distance_to_its_periodic_image_ang": 7.1, "atoms_from_its_middle_ang": ["Ir -1.33 2.29 0.02", "Ir 0.81 1.09 -0.02", "Ir -1.34 -0.17 -0.03", "Ir -0.11 -2.21 0.01", "Ir 1.97 -1.00 0.01"], "nearest_slab_atoms_ang": ["Ag -2.04 3.56 -2.18", "Ag 2.47 0.93 -2.13", "Ag -2.05 -1.67 -2.15", "Ag 0.90 -1.57 -2.40", "Ag -0.56 0.99 -2.40", "Ag -0.56 -4.09 -1.99", "Ag 3.82 -1.56 -2.00", "Ag 0.86 3.37 -1.82", "Ag -3.35 0.94 -1.83"]}, "heaped": {"shape": "three-dimensional", "raised_atoms": 1, "distances_between_neighbours_ang": [2.41, 2.41, 2.43, 2.44, 2.53, 2.53, 2.54, 2.54], "each_atom's_nearest_in_the_slab_ang": ["Ag 2.70, Ag 2.78, Ag 2.84", "Ag 2.69, Ag 2.79, Ag 2.85", "Ag 2.70, Ag 2.79, Ag 2.85", "Ag 2.70, Ag 2.78, Ag 2.84", "Ag 4.52"], "heights_over_the_clean_slab's_highest_atom_but_H_ang": [2.09, 2.1, 2.1, 2.09, 3.96], "largest_move_of_a_slab_atom_but_H_ang": 0.31, "bader_charge_e": -0.37, "atoms'_Hirshfeld_moments_muB": [0.9, 0.9, 0.9, 0.9, 1.1], "moment_of_the_cell_muB": 4.8, "work_function_eV": 4.74, "binding_within_the_cluster_lifted_off_and_frozen_eV": 17.78, "binding_of_that_frozen_cluster_to_the_slab_eV": 8.02, "distance_to_its_periodic_image_ang": 8.3, "atoms_from_its_middle_ang": ["Ir -1.65 -0.45 -0.38", "Ir 0.44 -1.66 -0.37", "Ir 1.66 0.45 -0.37", "Ir -0.43 1.66 -0.38", "Ir -0.01 0.01 1.49"], "nearest_slab_atoms_ang": ["Ag -0.75 -1.32 -2.77", "Ag 0.78 1.31 -2.76", "Ag -2.22 1.28 -2.47", "Ag 2.24 -1.29 -2.47", "Ag -3.59 -1.24 -2.30", "Ag -0.72 3.73 -2.30", "Ag 0.74 -3.73 -2.29", "Ag 3.61 1.22 -2.29"]}, "reacted": {"shape": "three-dimensional", "distances_between_neighbours_ang": [2.46, 2.47, 2.47, 2.52, 2.56, 2.61, 2.61, 2.69, 2.8], "each_atom's_nearest_in_the_slab_ang": ["Ag 2.61", "Ag 2.63, Ag 2.81, Ag 2.86, Ag 2.88, Ag 2.91, Ag 2.93", "Ag 2.60, Ag 2.67, Ag 2.79", "Ag 2.72, Ag 2.72, Ag 2.76, Ag 2.80, Ag 2.85, Ag 3.02", "Ag 2.71, Ag 3.00, Ag 3.05"], "heights_over_the_clean_slab's_highest_atom_but_H_ang": [1.86, 0.0, 1.81, -0.22, 2.02], "slab_bonds_parted": {"Ag–Ag": 15}, "largest_move_of_a_slab_atom_but_H_ang": 3.11, "bader_charge_e": -0.84, "atoms'_Hirshfeld_moments_muB": [0.7, 0.3, 0.5, 0.3, 0.7], "moment_of_the_cell_muB": 2.6, "work_function_eV": 4.38, "distance_to_its_periodic_image_ang": 8.0, "atoms_from_its_middle_ang": ["Ir -0.32 -1.17 0.77", "Ir -1.92 -0.07 -1.09", "Ir -0.27 1.29 0.72", "Ir 0.68 -0.06 -1.31", "Ir 1.84 0.01 0.92"], "nearest_slab_atoms_ang": ["Ag -0.77 2.70 -1.41", "Ag -0.75 -2.75 -1.27", "Ag -2.96 0.73 1.18", "Ag -0.75 3.89 1.07", "Ag 3.69 -0.02 -1.05", "Ag 2.20 -0.84 -3.43", "Ag -0.72 -0.89 -3.50", "Ag 0.76 1.66 -3.47", "Ag 2.10 -2.43 -0.88", "Ag 2.08 2.39 -0.88", "Ag -3.50 -2.45 -1.00", "Ag -3.55 -0.83 -3.35", "Ag -2.17 1.61 -3.46", "Ag -4.89 0.00 -0.96", "Ag -3.52 2.44 -1.01"]}}, "lone_adatom": {"binding_against_the_free_atom_eV": {"r²SCAN+rVV10": 3.28, "RPBE": 2.59, "PBEsol": 3.86}, "in_r²SCAN+rVV10": {"each_atom's_nearest_in_the_slab_ang": ["Ag 2.62, Ag 2.62, Ag 2.62"], "heights_over_the_clean_slab's_highest_atom_but_H_ang": [1.92], "largest_move_of_a_slab_atom_but_H_ang": 0.1, "bader_charge_e": -0.24, "atoms'_Hirshfeld_moments_muB": [1.7], "moment_of_the_cell_muB": 1.7, "work_function_eV": 4.49}}, "free_atom's_unpaired_electrons": {"r²SCAN+rVV10": 3.0, "RPBE": 3.0, "PBEsol": 3.0}, "bulk_metal_cohesive_energy_eV": {"r²SCAN+rVV10": 7.58, "RPBE": 6.53, "PBEsol": 8.38}, "clean_slab_in_r²SCAN+rVV10": {"work_function_eV": 4.53}, "other_runs": "Those of the lone adatom, the clean slab and the other references are in this pair's record of two atoms, and each smaller cluster's in its own.", "notes_on_the_results": {"doubts": ["With 5 Ir a reacted structure lies lower in r²SCAN+rVV10, so the intact ones that the energies use are only metastable.", "The program questioned the state or energy of the flat cluster in PBEsol (unconfirmed_state)."]}, "run_times": ["search for a cluster's structures on the learned potential PET-MAD-S v1.6.0 (69 atoms): 588 s on 8 vCPUs (AMD EPYC).", "search for a cluster's structures on the learned potential PET-OMat-S v1.0.0 (69 atoms): 449 s on 8 vCPUs (AMD EPYC).", "r²SCAN+rVV10 points of a first look at a cluster (first steps chosen on PET-MAD-S v1.6.0, corrected to them), in the DFT code, 11 runs (69 atoms): 218 to 513 s each on 8 vCPUs (AMD EPYC, Intel Xeon).", "r²SCAN+rVV10 points of a first look at a cluster (first steps chosen on PET-OMat-S v1.0.0, corrected to them), in the DFT code, 6 runs (69 atoms): 201 to 453 s each on 8 vCPUs (AMD EPYC, Intel Xeon).", "r²SCAN+rVV10 points that relax a cluster (first steps chosen on PET-MAD-S v1.6.0, corrected to them), in the DFT code, 2 runs (69 atoms): 662 to 718 s each on 8 vCPUs (AMD EPYC).", "r²SCAN+rVV10 points that relax a cluster (first steps chosen on PET-OMat-S v1.0.0, corrected to them), in the DFT code (69 atoms): 1,108 s on 8 vCPUs (AMD EPYC).", "r²SCAN+rVV10 points that relax a cluster, with the search for lower states (first steps chosen on PET-MAD-S v1.6.0, corrected to them), in the DFT code, 2 runs (69 atoms): 2,641 to 3,004 s each on 16 vCPUs (Intel Xeon).", "r²SCAN+rVV10 points that relax a cluster, with the search for lower states (first steps chosen on PET-OMat-S v1.0.0, corrected to them), in the DFT code (69 atoms): 1,461 s on 16 vCPUs (AMD EPYC).", "RPBE points that relax a cluster, with the search for lower states (first steps chosen on PET-MAD-S v1.6.0, corrected to them), in the DFT code, 2 runs (69 atoms): 516 to 529 s each on 16 vCPUs (AMD EPYC).", "PBEsol points that relax a cluster, with the search for lower states (first steps chosen on PET-MAD-S v1.6.0, corrected to them), in the DFT code, 2 runs (69 atoms): 445 to 492 s each on 16 vCPUs (AMD EPYC).", "r²SCAN+rVV10 single points of a cluster lifted off its slab, with the search for lower states, in the DFT code, 2 runs (5 atoms): 200 to 670 s each on 8 vCPUs (AMD EPYC)."]}